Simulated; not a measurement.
{"series": "Diffusion of Ca along grain boundaries of Rh (fcc)", "what_changes": "the boundary", "about": "These values are gathered from the members' own records, and the series may have further members that aren't given here. A pair of members is compared in the methods that have both. The methods disagree on it if two put it in opposite orders, each by more than any stated margin, and it's otherwise too close to tell if one is within that margin. Signs are counted likewise. A percentage is null where the mean size is within the margin. Agreement between methods doesn't show that they're right.", "quantities": [{"quantity": "activation energy in the easiest direction, in eV", "methods_and_checks": ["r²SCAN forms and saddles in the DFT code, from a learned potential's search, with the other methods as single points on those structures, scaled to their own lattices. They're at 0 K, with one defect in a small periodic cell. Each activation energy counts from the lowest state in its own cell, so a boundary that binds the mover can have a higher one than the crystal and still carry more. H, B, C, N and O were made to travel only as interstitials. This sort missed its lab check, of activation energies in metals. Differences between guests in one metal were off by 0.41 eV, or 148% of their measured size. Differences between metals' self-diffusion were off by 0.50 eV, or 54% of their measured size. Most guests' measurements are of the triple product, which includes segregation, and were compared with the route's top over the guest in the perfect crystal. The median of three of our higher-energy boundaries stood for a polycrystal. Each was taken in its easiest direction, though a real polycrystal needs the harder ones too."], "members": [{"member": "Σ11 (113)[1-10] symmetric tilt boundary", "r²SCAN": 2.59, "PBEsol": 2.75, "RPBE": 2.44}, {"member": "Σ5 (210)[001] symmetric tilt boundary", "note": "For Ca in place of Rh, with one Rh vacancy, at the boundary: in this narrow cell it can travel through its periodic image, by a closed row of displaced atoms or by leaving a part of itself behind, which is no lone defect's route. Such forms, and the hops whose proposed paths do so, were set aside. For Ca in place of Rh, with one Rh vacancy, at the boundary: its highest hop along [001] moves 4 atoms at once, by 6.9 Å in all, in a cell only 8.5 Å wide, so its barrier may depend on that width.", "r²SCAN": 2.69, "PBEsol": 2.96, "RPBE": 2.51}, {"member": "Σ5 (310)[001] symmetric tilt boundary", "r²SCAN": 2.91, "PBEsol": 3.02, "RPBE": 2.65}], "agreement": {"margin": 0.05, "all methods": {"on_each_member's_sign": {"agree": 3, "disagree": 0}, "on_each_pair's_order": {"agree": 3, "disagree": 0}}, "PBEsol against r²SCAN": {"on_each_member's_sign": {"agree": 3, "disagree": 0}, "on_each_pair's_order": {"agree": 3, "disagree": 0}, "mean_difference": 0.18, "mean_absolute_difference_as_percent_of_the_mean_size": 6.6, "mean_absolute_difference_in_changes_between_members_as_percent_of_their_mean_size": 50.0}, "RPBE against r²SCAN": {"on_each_member's_sign": {"agree": 3, "disagree": 0}, "on_each_pair's_order": {"agree": 3, "disagree": 0}, "mean_difference": -0.197, "mean_absolute_difference_as_percent_of_the_mean_size": 7.2, "mean_absolute_difference_in_changes_between_members_as_percent_of_their_mean_size": 34.4}}}, {"quantity": "segregation energy of the lowest state, in eV (negative where it's bound)", "methods_and_checks": ["r²SCAN forms and saddles in the DFT code, from a learned potential's search, with the other methods as single points on those structures, scaled to their own lattices. They're at 0 K, with one defect in a small periodic cell. Each activation energy counts from the lowest state in its own cell, so a boundary that binds the mover can have a higher one than the crystal and still carry more. H, B, C, N and O were made to travel only as interstitials. This sort missed its lab check, of activation energies in metals. Differences between guests in one metal were off by 0.41 eV, or 148% of their measured size. Differences between metals' self-diffusion were off by 0.50 eV, or 54% of their measured size. Most guests' measurements are of the triple product, which includes segregation, and were compared with the route's top over the guest in the perfect crystal. The median of three of our higher-energy boundaries stood for a polycrystal. Each was taken in its easiest direction, though a real polycrystal needs the harder ones too."], "members": [{"member": "Σ11 (113)[1-10] symmetric tilt boundary", "r²SCAN": -0.66, "PBEsol": -0.61, "RPBE": -0.67}, {"member": "Σ5 (210)[001] symmetric tilt boundary", "note": "For Ca in place of Rh, with one Rh vacancy, at the boundary: in this narrow cell it can travel through its periodic image, by a closed row of displaced atoms or by leaving a part of itself behind, which is no lone defect's route. Such forms, and the hops whose proposed paths do so, were set aside. For Ca in place of Rh, with one Rh vacancy, at the boundary: its highest hop along [001] moves 4 atoms at once, by 6.9 Å in all, in a cell only 8.5 Å wide, so its barrier may depend on that width.", "r²SCAN": -1.93, "PBEsol": -1.93, "RPBE": -1.93}, {"member": "Σ5 (310)[001] symmetric tilt boundary", "r²SCAN": -1.76, "PBEsol": -1.81, "RPBE": -1.69}], "agreement": {"margin": 0.05, "all methods": {"on_each_member's_sign": {"agree": 3, "disagree": 0}, "on_each_pair's_order": {"agree": 3, "disagree": 0}}, "PBEsol against r²SCAN": {"on_each_member's_sign": {"agree": 3, "disagree": 0}, "on_each_pair's_order": {"agree": 3, "disagree": 0}, "mean_difference": 0.0, "mean_absolute_difference_as_percent_of_the_mean_size": 2.3, "mean_absolute_difference_in_changes_between_members_as_percent_of_their_mean_size": 7.9}, "RPBE against r²SCAN": {"on_each_member's_sign": {"agree": 3, "disagree": 0}, "on_each_pair's_order": {"agree": 3, "disagree": 0}, "mean_difference": 0.02, "mean_absolute_difference_as_percent_of_the_mean_size": 1.8, "mean_absolute_difference_in_changes_between_members_as_percent_of_their_mean_size": 6.3}}}, {"quantity": "activation energy in the easiest direction less the perfect crystal's, in eV", "methods_and_checks": ["r²SCAN forms and saddles in the DFT code, from a learned potential's search, with the other methods as single points on those structures, scaled to their own lattices. They're at 0 K, with one defect in a small periodic cell. Each activation energy counts from the lowest state in its own cell, so a boundary that binds the mover can have a higher one than the crystal and still carry more. H, B, C, N and O were made to travel only as interstitials. This sort missed its lab check, of activation energies in metals. Differences between guests in one metal were off by 0.41 eV, or 148% of their measured size. Differences between metals' self-diffusion were off by 0.50 eV, or 54% of their measured size. Most guests' measurements are of the triple product, which includes segregation, and were compared with the route's top over the guest in the perfect crystal. The median of three of our higher-energy boundaries stood for a polycrystal. Each was taken in its easiest direction, though a real polycrystal needs the harder ones too."], "members": [{"member": "Σ11 (113)[1-10] symmetric tilt boundary", "r²SCAN": -0.57, "PBEsol": -0.76, "RPBE": -0.47}, {"member": "Σ5 (210)[001] symmetric tilt boundary", "note": "For Ca in place of Rh, with one Rh vacancy, at the boundary: in this narrow cell it can travel through its periodic image, by a closed row of displaced atoms or by leaving a part of itself behind, which is no lone defect's route. Such forms, and the hops whose proposed paths do so, were set aside. For Ca in place of Rh, with one Rh vacancy, at the boundary: its highest hop along [001] moves 4 atoms at once, by 6.9 Å in all, in a cell only 8.5 Å wide, so its barrier may depend on that width.", "r²SCAN": -0.47, "PBEsol": -0.55, "RPBE": -0.4}, {"member": "Σ5 (310)[001] symmetric tilt boundary", "r²SCAN": -0.25, "PBEsol": -0.49, "RPBE": -0.25}], "agreement": {"margin": 0.05, "all methods": {"on_each_member's_sign": {"agree": 3, "disagree": 0}, "on_each_pair's_order": {"agree": 3, "disagree": 0}}, "PBEsol against r²SCAN": {"on_each_member's_sign": {"agree": 3, "disagree": 0}, "on_each_pair's_order": {"agree": 3, "disagree": 0}, "mean_difference": -0.17, "mean_absolute_difference_as_percent_of_the_mean_size": 39.5, "mean_absolute_difference_in_changes_between_members_as_percent_of_their_mean_size": 50.0}, "RPBE against r²SCAN": {"on_each_member's_sign": {"agree": 3, "disagree": 0}, "on_each_pair's_order": {"agree": 3, "disagree": 0}, "mean_difference": 0.0567, "mean_absolute_difference_as_percent_of_the_mean_size": 13.2, "mean_absolute_difference_in_changes_between_members_as_percent_of_their_mean_size": 31.2}}}, {"quantity": "activation energy of that mover's dilute flux in the easiest direction less the perfect crystal's, in eV (with the segregation energy counted)", "methods_and_checks": ["r²SCAN forms and saddles in the DFT code, from a learned potential's search, with the other methods as single points on those structures, scaled to their own lattices. They're at 0 K, with one defect in a small periodic cell. Each activation energy counts from the lowest state in its own cell, so a boundary that binds the mover can have a higher one than the crystal and still carry more. H, B, C, N and O were made to travel only as interstitials. This sort missed its lab check, of activation energies in metals. Differences between guests in one metal were off by 0.41 eV, or 148% of their measured size. Differences between metals' self-diffusion were off by 0.50 eV, or 54% of their measured size. Most guests' measurements are of the triple product, which includes segregation, and were compared with the route's top over the guest in the perfect crystal. The median of three of our higher-energy boundaries stood for a polycrystal. Each was taken in its easiest direction, though a real polycrystal needs the harder ones too."], "members": [{"member": "Σ11 (113)[1-10] symmetric tilt boundary", "r²SCAN": -1.23, "PBEsol": -1.37, "RPBE": -1.14}, {"member": "Σ5 (210)[001] symmetric tilt boundary", "note": "For Ca in place of Rh, with one Rh vacancy, at the boundary: in this narrow cell it can travel through its periodic image, by a closed row of displaced atoms or by leaving a part of itself behind, which is no lone defect's route. Such forms, and the hops whose proposed paths do so, were set aside. For Ca in place of Rh, with one Rh vacancy, at the boundary: its highest hop along [001] moves 4 atoms at once, by 6.9 Å in all, in a cell only 8.5 Å wide, so its barrier may depend on that width.", "r²SCAN": -2.4, "PBEsol": -2.49, "RPBE": -2.33}, {"member": "Σ5 (310)[001] symmetric tilt boundary", "r²SCAN": -2.01, "PBEsol": -2.29, "RPBE": -1.95}], "agreement": {"margin": 0.05, "all methods": {"on_each_member's_sign": {"agree": 3, "disagree": 0}, "on_each_pair's_order": {"agree": 3, "disagree": 0}}, "PBEsol against r²SCAN": {"on_each_member's_sign": {"agree": 3, "disagree": 0}, "on_each_pair's_order": {"agree": 3, "disagree": 0}, "mean_difference": -0.17, "mean_absolute_difference_as_percent_of_the_mean_size": 9.0, "mean_absolute_difference_in_changes_between_members_as_percent_of_their_mean_size": 16.2}, "RPBE against r²SCAN": {"on_each_member's_sign": {"agree": 3, "disagree": 0}, "on_each_pair's_order": {"agree": 3, "disagree": 0}, "mean_difference": 0.0733, "mean_absolute_difference_as_percent_of_the_mean_size": 3.9, "mean_absolute_difference_in_changes_between_members_as_percent_of_their_mean_size": 2.6}}}]}